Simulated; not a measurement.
{"formula": "Y2ScSbO7", "space_group": "Imma", "property": "infrared spectrum", "method": {"name": "r²SCAN, from the harmonic vibrations at Γ and the Born charges", "program": "dft", "known_error": "In our tests of r²SCAN on 200 measured infrared and Raman lines of 41 crystals, half of the frequencies were within 1.6% and nine in ten within 7%, soft ones worst, but no intensity was compared with a measurement."}, "notes": ["By symmetry, the optical modes are 6Ag + 3B1g + 6B2g + 6B3g, seen in Raman spectra alone; 13B1u + 11B2u + 11B3u, seen in infrared spectra alone; and 7Au, seen in neither.", "Only a few kinds of bond are examined in naming a mode's motion, so it may also stretch others.", "The lines are at their harmonic, transverse frequencies. Stability away from Γ wasn't calculated. Intensities are areas, averaged over directions and for a mole of the formula as it's written. A relative one has the largest as 100, and is null where symmetry forbids the line. Brackets give the direction of the field that is absorbed. Only the main shares of the kinetic energy are given.", "The values leave out spin–orbit coupling.", "The remaining notes are on the crystal's structure and ground state.", "The gap in r²SCAN is typically 20 to 30% too narrow, by our tests."], "values": {"infrared_active_lines": 35, "strongest_line_cm-1": 394, "its_intensity_km_per_mol": 1437, "total_intensity_km_per_mol": 9961, "highest_polar_longitudinal_frequency_cm-1": 795, "lines": [{"frequency_cm-1": 67, "symmetry": "B3u (∥ a)", "relative_intensity": 0, "raman_active": false, "kinetic_energy": "Y 98%"}, {"frequency_cm-1": 74, "symmetry": "B2u (∥ b)", "relative_intensity": 1, "raman_active": false, "kinetic_energy": "Y 98%"}, {"frequency_cm-1": 75, "symmetry": "Au", "relative_intensity": null, "raman_active": false, "kinetic_energy": "Y 98%"}, {"frequency_cm-1": 112, "symmetry": "B1u (∥ c)", "relative_intensity": 9, "raman_active": false, "kinetic_energy": "Y 59%, Sb 23%"}, {"frequency_cm-1": 118, "symmetry": "B3u (∥ a)", "relative_intensity": 20, "raman_active": false, "kinetic_energy": "Y 53%, O 22%, Sc 16%"}, {"frequency_cm-1": 123, "symmetry": "B2u (∥ b)", "relative_intensity": 11, "raman_active": false, "kinetic_energy": "Y 49%, Sb 39%"}, {"frequency_cm-1": 125, "symmetry": "Au", "relative_intensity": null, "raman_active": false, "kinetic_energy": "Y 72%, Sb 17%"}, {"frequency_cm-1": 126, "symmetry": "B1u (∥ c)", "relative_intensity": 4, "raman_active": false, "kinetic_energy": "Y 75%"}, {"frequency_cm-1": 163, "symmetry": "B1u (∥ c)", "relative_intensity": 15, "raman_active": false, "kinetic_energy": "Y 75%, O 17%"}, {"frequency_cm-1": 163, "symmetry": "Au", "relative_intensity": null, "raman_active": false, "kinetic_energy": "Sb 46%, O 32%, Y 17%"}, {"frequency_cm-1": 168, "symmetry": "B3u (∥ a)", "relative_intensity": 15, "raman_active": false, "kinetic_energy": "Y 70%, Sc 17%"}, {"frequency_cm-1": 175, "symmetry": "B2u (∥ b)", "relative_intensity": 3, "raman_active": false, "kinetic_energy": "Sb 60%, O 19%"}, {"frequency_cm-1": 177, "symmetry": "B2u (∥ b)", "relative_intensity": 6, "raman_active": false, "kinetic_energy": "Y 85%"}, {"frequency_cm-1": 187, "symmetry": "B3u (∥ a)", "relative_intensity": 2, "raman_active": false, "kinetic_energy": "Sc 58%, Sb 23%"}, {"frequency_cm-1": 193, "symmetry": "B1u (∥ c)", "relative_intensity": 0, "raman_active": false, "kinetic_energy": "O 48%, Sb 21%, Y 17%"}, {"frequency_cm-1": 200, "symmetry": "B2g", "relative_intensity": null, "raman_active": true, "kinetic_energy": "O 100%"}, {"frequency_cm-1": 219, "symmetry": "Au", "relative_intensity": null, "raman_active": false, "kinetic_energy": "Sc 51%, O 37%"}, {"frequency_cm-1": 222, "symmetry": "B1g", "relative_intensity": null, "raman_active": true, "kinetic_energy": "O 100%"}, {"frequency_cm-1": 234, "symmetry": "B2u (∥ b)", "relative_intensity": 33, "raman_active": false, "kinetic_energy": "O 52%, Sb 28%, Sc 15%"}, {"frequency_cm-1": 242, "symmetry": "B3u (∥ a)", "relative_intensity": 30, "raman_active": false, "kinetic_energy": "Sc 56%, O 35%"}, {"frequency_cm-1": 244, "symmetry": "B2g", "relative_intensity": null, "raman_active": true, "kinetic_energy": "O 100%"}, {"frequency_cm-1": 248, "symmetry": "B1u (∥ c)", "relative_intensity": 46, "raman_active": false, "kinetic_energy": "O 46%, Sb 28%, Sc 19%"}, {"frequency_cm-1": 260, "symmetry": "B3u (∥ a)", "relative_intensity": 4, "raman_active": false, "kinetic_energy": "O 82%"}, {"frequency_cm-1": 264, "symmetry": "B1u (∥ c)", "relative_intensity": 3, "raman_active": false, "kinetic_energy": "O 71%, Y 16%"}, {"frequency_cm-1": 288, "symmetry": "B3g", "relative_intensity": null, "raman_active": true, "kinetic_energy": "O 100%"}, {"frequency_cm-1": 299, "symmetry": "Ag", "relative_intensity": null, "raman_active": true, "kinetic_energy": "O 100%"}, {"frequency_cm-1": 302, "symmetry": "B2u (∥ b)", "relative_intensity": 23, "raman_active": false, "kinetic_energy": "O 88%"}, {"frequency_cm-1": 313, "symmetry": "B1u (∥ c)", "relative_intensity": 17, "raman_active": false, "kinetic_energy": "Y 55%, O 35%"}, {"frequency_cm-1": 321, "symmetry": "B3u (∥ a)", "relative_intensity": 10, "raman_active": false, "kinetic_energy": "O 91%"}, {"frequency_cm-1": 329, "symmetry": "B2u (∥ b)", "relative_intensity": 48, "raman_active": false, "kinetic_energy": "O 90%"}, {"frequency_cm-1": 330, "symmetry": "Au", "relative_intensity": null, "raman_active": false, "kinetic_energy": "O 92%"}, {"frequency_cm-1": 340, "symmetry": "Ag", "relative_intensity": null, "raman_active": true, "kinetic_energy": "O 100%"}, {"frequency_cm-1": 346, "symmetry": "B1u (∥ c)", "relative_intensity": 4, "raman_active": false, "kinetic_energy": "Sc 49%, Sb 23%, Y 20%"}, {"frequency_cm-1": 348, "symmetry": "B3g", "relative_intensity": null, "raman_active": true, "kinetic_energy": "O 100%"}, {"frequency_cm-1": 352, "symmetry": "B2u (∥ b)", "relative_intensity": 29, "raman_active": false, "kinetic_energy": "O 69%, Sc 18%"}, {"frequency_cm-1": 358, "symmetry": "B1g", "relative_intensity": null, "raman_active": true, "kinetic_energy": "O 100%"}, {"frequency_cm-1": 380, "symmetry": "B1u (∥ c)", "relative_intensity": 69, "raman_active": false, "kinetic_energy": "O 43%, Sc 35%, Y 17%"}, {"frequency_cm-1": 394, "symmetry": "B3u (∥ a)", "relative_intensity": 100, "raman_active": false, "kinetic_energy": "O 56%, Sb 21%"}, {"frequency_cm-1": 396, "symmetry": "B3g", "relative_intensity": null, "raman_active": true, "kinetic_energy": "O 100%"}, {"frequency_cm-1": 420, "symmetry": "B2u (∥ b)", "relative_intensity": 49, "raman_active": false, "kinetic_energy": "O 54%, Sc 34%", "motion": "stretches Sc–O"}, {"frequency_cm-1": 422, "symmetry": "Ag", "relative_intensity": null, "raman_active": true, "kinetic_energy": "O 100%"}, {"frequency_cm-1": 423, "symmetry": "B1u (∥ c)", "relative_intensity": 6, "raman_active": false, "kinetic_energy": "O 74%, Sc 20%"}, {"frequency_cm-1": 431, "symmetry": "B2g", "relative_intensity": null, "raman_active": true, "kinetic_energy": "O 100%"}, {"frequency_cm-1": 441, "symmetry": "Au", "relative_intensity": null, "raman_active": false, "kinetic_energy": "O 38%, Sc 33%, Sb 23%", "motion": "stretches Sc–O"}, {"frequency_cm-1": 444, "symmetry": "B1u (∥ c)", "relative_intensity": 3, "raman_active": false, "kinetic_energy": "O 55%, Sc 19%, Sb 16%"}, {"frequency_cm-1": 449, "symmetry": "B3u (∥ a)", "relative_intensity": 6, "raman_active": false, "kinetic_energy": "O 88%"}, {"frequency_cm-1": 474, "symmetry": "B1u (∥ c)", "relative_intensity": 6, "raman_active": false, "kinetic_energy": "O 69%, Sb 24%"}, {"frequency_cm-1": 497, "symmetry": "Ag", "relative_intensity": null, "raman_active": true, "kinetic_energy": "O 100%"}, {"frequency_cm-1": 504, "symmetry": "B3u (∥ a)", "relative_intensity": 16, "raman_active": false, "kinetic_energy": "O 86%", "motion": "stretches Sc–O"}, {"frequency_cm-1": 507, "symmetry": "B3g", "relative_intensity": null, "raman_active": true, "kinetic_energy": "O 100%"}, {"frequency_cm-1": 520, "symmetry": "B2g", "relative_intensity": null, "raman_active": true, "kinetic_energy": "O 100%", "motion": "stretches Sc–O"}, {"frequency_cm-1": 540, "symmetry": "Ag", "relative_intensity": null, "raman_active": true, "kinetic_energy": "O 100%"}, {"frequency_cm-1": 570, "symmetry": "B2g", "relative_intensity": null, "raman_active": true, "kinetic_energy": "O 100%"}, {"frequency_cm-1": 595, "symmetry": "B1g", "relative_intensity": null, "raman_active": true, "kinetic_energy": "O 100%", "motion": "stretches Sb–O and Sc–O"}, {"frequency_cm-1": 625, "symmetry": "B3g", "relative_intensity": null, "raman_active": true, "kinetic_energy": "O 100%", "motion": "stretches Sb–O"}, {"frequency_cm-1": 633, "symmetry": "B1u (∥ c)", "relative_intensity": 46, "raman_active": false, "kinetic_energy": "O 92%", "motion": "stretches Sb–O"}, {"frequency_cm-1": 651, "symmetry": "B2u (∥ b)", "relative_intensity": 22, "raman_active": false, "kinetic_energy": "O 91%", "motion": "stretches Sb–O"}, {"frequency_cm-1": 672, "symmetry": "B3u (∥ a)", "relative_intensity": 26, "raman_active": false, "kinetic_energy": "O 93%", "motion": "stretches Sb–O and Sc–O"}, {"frequency_cm-1": 706, "symmetry": "Au", "relative_intensity": null, "raman_active": false, "kinetic_energy": "O 94%", "motion": "stretches Sb–O"}, {"frequency_cm-1": 727, "symmetry": "B2g", "relative_intensity": null, "raman_active": true, "kinetic_energy": "O 100%", "motion": "stretches Sc–O and Sb–O"}, {"frequency_cm-1": 763, "symmetry": "Ag", "relative_intensity": null, "raman_active": true, "kinetic_energy": "O 100%", "motion": "stretches Sb–O and Sc–O"}, {"frequency_cm-1": 774, "symmetry": "B2u (∥ b)", "relative_intensity": 9, "raman_active": false, "kinetic_energy": "O 96%", "motion": "stretches Sb–O"}, {"frequency_cm-1": 812, "symmetry": "B3g", "relative_intensity": null, "raman_active": true, "kinetic_energy": "O 100%", "motion": "stretches Sb–O"}]}, "structure": {"cell": {"a": 7.274, "b": 7.374, "c": 10.327}, "sites": [["Y", "4a", 0, 0, 0], ["Y", "4c", 0.25, 0.25, 0.25], ["Sc", "4d", 0.25, 0.25, 0.75], ["Sb", "4b", 0, 0, 0.5], ["O", "4e", 0, 0.25, 0.1293], ["O", "4e", 0, 0.25, 0.4281], ["O", "4e", 0, 0.25, 0.8495], ["O", "16j", 0.2006, 0.0291, 0.6255]], "relaxed_in": "r²SCAN", "starting_structure": "a guess, made by putting other elements into another crystal's structure, and relaxing or resizing it with learned potentials"}, "ground_state": {"method": "r²SCAN", "program": "dft", "energy_above_hull_meV_per_atom": 0, "magnetic_order": "none"}, "notes_on_the_results": {"notes": ["The Born charges, as means over directions and each element's atoms, are 3.89 for Y, 3.96 for Sc, 4.81 for Sb and −2.36 for O. A line's dipole needn't follow from the mean Born charges, since their principal values run from −3.12 to −1.69 for O."]}, "run_times": {"this_property": ["r²SCAN DFPT Γ-point phonons, permittivity and Born charges with their ground state (22 atoms, 45 k-points, further k-points of its own for the field's response): 49 s on 16 vCPUs (AMD EPYC)."]}}